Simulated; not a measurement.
{"series": "Local modes of N_As–H_i in zinc-blende GaAs, by charge", "what_changes": "the charge", "about": "These values are gathered from the members' own records, and the series may have further members that aren't given here. A pair of members is compared in the methods that have both. The methods disagree on it if two put it in opposite orders, each by more than any stated margin, and it's otherwise too close to tell if one is within that margin. Signs are counted likewise. A percentage is null where the mean size is within the margin. Agreement between methods doesn't show that they're right.", "quantities": [{"quantity": "the harmonic wavenumber of the highest local vibrational mode of the defect's light atoms and their neighbours, in cm⁻¹", "methods_and_checks": ["Plane-wave PAW DFT in VASP, by finite displacements, in cells of 64 to 224 sites. Each method relaxes the defect itself, on one fixed lattice. A mode counts as local only outside the host's phonon bands, so a defect with none may still vibrate faster than one whose mode lies in a gap between them. Another method's value is for the mode that is highest in r²SCAN, though it may not be that method's own highest. It's r²SCAN's value times their ratio, which may be from a smaller cell or fewer k-points. A small v is a vacancy. For modes of H, r²SCAN passed a check against 43 measured lines, mostly stretches, in Si, Ge, III–V and II–VI compounds and oxides. Taking the anharmonic fundamental where one is given, it was 3.3% off on average and 12% at worst, and its changes between defects in one host were 15% off, with the right sign in all 61 that were over 3%. Ten of those stretches have only a harmonic value, which was 5% too high on average. With the same anharmonic shifts, HSE06 was about 4% off (mostly too high), PBEsol 6% (mostly too low) and RPBE 3%."], "members": [{"member": "0", "note": "In r²SCAN it lies 913% above the host's phonon bands. The light atom with the largest share is H (93%), which is nearest to N at 1.05 Å.", "r²SCAN": 2889.0, "HSE06": 3017.0, "PBEsol": 2847.0, "RPBE": 2870.0}, {"member": "+1", "note": "In r²SCAN it lies 1064% above the host's phonon bands. The light atom with the largest share is H (94%), which is nearest to N at 1.03 Å.", "r²SCAN": 3320.0, "HSE06": 3389.0, "PBEsol": 3209.0, "RPBE": 3263.0}], "agreement": {"margin": 10.0, "all methods": {"on_each_member's_sign": {"agree": 2, "disagree": 0}, "on_each_pair's_order": {"agree": 1, "disagree": 0}}, "HSE06 against r²SCAN": {"on_each_member's_sign": {"agree": 2, "disagree": 0}, "on_each_pair's_order": {"agree": 1, "disagree": 0}, "mean_difference": 98.5, "mean_absolute_difference_as_percent_of_the_mean_size": 3.2, "mean_absolute_difference_in_changes_between_members_as_percent_of_their_mean_size": 13.7}, "PBEsol against r²SCAN": {"on_each_member's_sign": {"agree": 2, "disagree": 0}, "on_each_pair's_order": {"agree": 1, "disagree": 0}, "mean_difference": -76.5, "mean_absolute_difference_as_percent_of_the_mean_size": 2.5, "mean_absolute_difference_in_changes_between_members_as_percent_of_their_mean_size": 16.0}, "RPBE against r²SCAN": {"on_each_member's_sign": {"agree": 2, "disagree": 0}, "on_each_pair's_order": {"agree": 1, "disagree": 0}, "mean_difference": -38.0, "mean_absolute_difference_as_percent_of_the_mean_size": 1.2, "mean_absolute_difference_in_changes_between_members_as_percent_of_their_mean_size": 8.8}}}]}